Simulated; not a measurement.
{"series": "Paramagnetic Ge on a site of N, at the charge 0, with S = 1/2", "what_changes": "the host or the site, and with them perhaps the atom that holds the spin", "about": "These values are gathered from the members' own records, and the series may have further members that aren't given here. A pair of members is compared in the methods that have both. The methods disagree on it if two put it in opposite orders, each by more than any stated margin, and it's otherwise too close to tell if one is within that margin. Signs are counted likewise. A percentage is null where the mean size is within the margin. Agreement between methods doesn't show that they're right.", "quantities": [{"quantity": "the isotropic hyperfine coupling of ⁷³Ge, in MHz", "methods_and_checks": ["These are calculated by DFT in VASP, in HSE06, a dielectric-dependent PBE0, r²SCAN and PBEsol, all at HSE06's static structure, with no spin–orbit coupling. Even in the hybrids, a small isotropic part can be off by tens of per cent or more for that reason, as each record's tests on radicals show. Each cell has one k-point. For the same spin density a coupling goes as 1/S. Against measured couplings, HSE06's median error in size was 7% for nuclei other than transition-metal guests' own, which passed our check, and 39% for those, which missed it: d³ and d⁵ ions were too small, and the d⁷ and d⁸ ions of Co, Ni and Cu too large."], "members": [{"member": "Ge_N(0) in wurtzite AlN", "HSE06": 14.0, "DD-PBE0": 17.3, "PBEsol": 5.23}, {"member": "Ge_N(0) in wurtzite GaN", "note": "averaged over more symmetry than its spin has in this cell", "HSE06": 11.1, "DD-PBE0": 12.9, "PBEsol": 0.49}, {"member": "Ge_N(0) in β-Si₃N₄", "note": "on site 1 of N's 2 kinds (3 Si at a mean 1.73 Å in the crystal); never the lowest charge", "HSE06": -17.0, "DD-PBE0": -14.1, "PBEsol": -11.4}]}, {"quantity": "the net spin in the space that is nearer to the guest than to any other atom, in electrons", "methods_and_checks": ["These are calculated by DFT in VASP, in HSE06, a dielectric-dependent PBE0, r²SCAN and PBEsol, all at HSE06's static structure, with no spin–orbit coupling. Even in the hybrids, a small isotropic part can be off by tens of per cent or more for that reason, as each record's tests on radicals show. Each cell has one k-point. For the same spin density a coupling goes as 1/S. Against measured couplings, HSE06's median error in size was 7% for nuclei other than transition-metal guests' own, which passed our check, and 39% for those, which missed it: d³ and d⁵ ions were too small, and the d⁷ and d⁸ ions of Co, Ni and Cu too large."], "members": [{"member": "Ge_N(0) in wurtzite AlN", "HSE06": 0.456, "DD-PBE0": 0.454, "r²SCAN": 0.449, "PBEsol": 0.421}, {"member": "Ge_N(0) in wurtzite GaN", "note": "averaged over more symmetry than its spin has in this cell", "HSE06": 0.399, "DD-PBE0": 0.39, "r²SCAN": 0.381, "PBEsol": 0.351}, {"member": "Ge_N(0) in β-Si₃N₄", "note": "on site 1 of N's 2 kinds (3 Si at a mean 1.73 Å in the crystal); never the lowest charge", "HSE06": 0.539, "DD-PBE0": 0.538, "r²SCAN": 0.542, "PBEsol": 0.487}], "agreement": {"margin": 0.02, "all methods": {"on_each_member's_sign": {"agree": 3, "disagree": 0}, "on_each_pair's_order": {"agree": 3, "disagree": 0}}, "DD-PBE0 against HSE06": {"on_each_member's_sign": {"agree": 3, "disagree": 0}, "on_each_pair's_order": {"agree": 3, "disagree": 0}, "mean_difference": -0.004, "mean_absolute_difference_as_percent_of_the_mean_size": 0.9, "mean_absolute_difference_in_changes_between_members_as_percent_of_their_mean_size": 5.7}, "r²SCAN against HSE06": {"on_each_member's_sign": {"agree": 3, "disagree": 0}, "on_each_pair's_order": {"agree": 3, "disagree": 0}, "mean_difference": -0.00733, "mean_absolute_difference_as_percent_of_the_mean_size": 2.0, "mean_absolute_difference_in_changes_between_members_as_percent_of_their_mean_size": 15.0}, "PBEsol against HSE06": {"on_each_member's_sign": {"agree": 3, "disagree": 0}, "on_each_pair's_order": {"agree": 3, "disagree": 0}, "mean_difference": -0.045, "mean_absolute_difference_as_percent_of_the_mean_size": 9.7, "mean_absolute_difference_in_changes_between_members_as_percent_of_their_mean_size": 12.1}}}]}